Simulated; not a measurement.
{"formula": "AgRhF7", "space_group": "Pnma", "property": "magnetic ground state among collinear orders", "method": {"name": "r²SCAN", "program": "dft", "known_error": "On insulators without a U in our tests, it told rightly whether a magnet has a net moment or is an antiferromagnet in 124 of 135, missed measured ordered moments by 0.4 μB on average, and gave an order to 9 of 22 that really have none. Its competing phases and elements may have used any of our builds. Put on one zero, their energies agreed within 0.13 meV per atom in nine of ten, but about one magnetic run in fifty ended in another state."}, "notes": ["The moments are spins alone, and a site's is that within a sphere whose radius is about 0.4 of its atom's shortest bond. That holds only a third to three quarters of a 4d or 5d ion's spin.", "A label such as F1 counts that element's sites, in the structure's order."], "caution": "Some of these results are doubtful; see the notes after them.", "structure": {"cell": {"a": 7.724, "b": 7.001, "c": 10.174}, "sites": [["Ag", "4c", 0.1489, 0.25, 0.2435], ["Rh", "4c", 0.307, 0.25, 0.5587], ["F", "4c", 0.0259, 0.25, 0.0149], ["F", "4c", 0.0928, 0.25, 0.6306], ["F", "4c", 0.4014, 0.25, 0.1898], ["F", "8d", 0.1182, 0.5631, 0.1808], ["F", "8d", 0.2385, 0.066, 0.4343]], "relaxed_in": "r²SCAN", "starting_structure": "a guess, made by putting other elements into another crystal's structure, and relaxing or resizing it with learned potentials"}, "values": {"magnetic_order": "antiferromagnetic", "kind_of_order_is_decided_in_this_method": true, "net_moment_μB_per_formula_unit": 0.0, "site_moments_μB": {"Ag": [0.42, -0.42], "Rh": [0.99, -0.99], "F1": [0.16, -0.16], "F2": [0.23, -0.23], "F4": [0.08, -0.08], "F5": [0.09, -0.09]}, "list_of_orders": [{"order": "the ground state's order (spins opposed in none of the Ag–Rh pairs at 3.43 Å, all of the Ag–Ag pairs at 3.92 Å, none of the Ag–Rh pairs at 3.96 Å, all at 4.12 Å and all of the Rh–Rh pairs at 5.51 Å)", "energy_meV_per_magnetic_atom": -52}, {"order": "spins opposed in none of the Ag–Rh pairs at 3.43 Å, all of the Ag–Ag pairs at 3.92 Å, half of the Ag–Rh pairs at 3.96 Å, all at 4.12 Å and none of the Rh–Rh pairs at 5.51 Å", "energy_meV_per_magnetic_atom": -48}, {"order": "spins opposed in none of the Ag–Rh pairs at 3.43 Å, all of the Ag–Ag pairs at 3.92 Å, half of the Ag–Rh pairs at 3.96 Å, all at 4.12 Å and all of the Rh–Rh pairs at 5.51 Å", "energy_meV_per_magnetic_atom": -47}, {"order": "spins opposed in none of the Ag–Rh pairs at 3.43 Å, all of the Ag–Ag pairs at 3.92 Å, all of the Ag–Rh pairs at 3.96 Å, all at 4.12 Å and all of the Rh–Rh pairs at 5.51 Å", "energy_meV_per_magnetic_atom": -44}, {"order": "parallel spins (no moment on Ag)", "energy_meV_per_magnetic_atom": 0}]}, "ground_state": {"method": "r²SCAN", "program": "dft", "energy_above_hull_meV_per_atom": 0}, "notes_on_the_results": {"notes": ["By their coarse meshes of k-points, the list's energies can be several meV off.", "Spins are opposed in all of the Rh–Rh pairs at 4.75 Å and in all at 5.48 Å. The spins form alternating (011) layers, 2.2 to 3.6 Å apart. The pairs that F bridges at over 140° are Ag–F–Ag at 3.86 Å (145°), all opposed; and Ag–F–Rh at 3.99 Å (144°), all parallel.", "This is the lowest state found from 57 collinear starts. The list's distances and energies, per Rh, are from rougher runs with fewer k-points, on the structure relaxed from parallel spins. With the two compared states relaxed and with the full k-points, this state lies 56 meV per Rh below parallel spins. The list leaves out further states, from −46 up. In the list, the state at 0 is a metal.", "Without a U, the gap in r²SCAN of a compound with moments on an open d shell can be several times too narrow.", "The ground state leaves out spin–orbit coupling, which is strong on Rh, and can change or remove the moments, and with them the order and any gap."]}}